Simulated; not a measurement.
{"series": "Reactions with SiH4 in the gas: silylation, by its H–SiH3, at a precursor's CH3", "what_changes": "the precursor, which may be a fragment of one or the product of its earlier exchanges, and may never have been made", "about": "These values are gathered from the members' own records, and the series may have further members that aren't given here. A pair of members is compared in the methods that have both. The methods disagree on it if two put it in opposite orders, each by more than any stated margin, and it's otherwise too close to tell if one is within that margin. Signs are counted likewise. A percentage is null where the mean size is within the margin. Agreement between methods doesn't show that they're right.", "quantities": [{"quantity": "the reaction's enthalpy at 298 K, in kJ/mol", "methods_and_checks": ["Single points in def2-TZVPD in PySCF, on ωB97X-D3(BJ) structures (or in a few cases ωB97X-V's) that the learned potential OrbMol-v2 proposed, with harmonic thermal terms. Each is one reaction of free molecules in the gas, which was listed by rule, and the pair may react faster in another way. Against measurements on small molecules, ωB97M-V missed three of our five marks. Its reaction enthalpies are off by 7 kJ/mol on average (8%) in 27 cases with no transition metal, which passed, and by 20 (24%) in 14 with one, which missed. Its 16 rates of abstraction are off threefold on average, which passed. Its 12 other rates are off twentyfold, and their changes between like cases by 106%, which missed. The worst are its only two of transition metals: Ti(NMe2)4 with NH3 is ten million times too slow, for no known reason, and Fe(CO)4 with H2, which changes spin, 20,000 times too fast. Its 20 activation energies are off by 7 kJ/mol (42%), which missed. In that order CCSD(T), which lacks that Ti case, is off by 6%, 16%, elevenfold, eightfold and 21%. Four more cases have no calculated rate. Nearly all the rates are of silanes and germanes, and none is of Mo, W, Ru, Rh or Ir, nor of an exchange between centres, a silylation, an addition to an oxo or a transfer of O."], "members": [{"member": "Al(CH3)2Cl + SiH4 → Al(SiH3)(CH3)Cl + CH4", "ωB97M-V": 7.6, "PW6B95-D3(BJ)": -4.0, "PBE0-D3(BJ)": -8.8, "r²SCAN-D4": -2.1}, {"member": "Al(CH3)3 + SiH4 → Al(SiH3)(CH3)2 + CH4", "ωB97M-V": 3.6, "PW6B95-D3(BJ)": -7.8, "PBE0-D3(BJ)": -13.1, "r²SCAN-D4": -6.5}, {"member": "Al(CH3CH(CH3)O)(CH3)2 + SiH4 → Al(CH3CH(CH3)O)(SiH3)(CH3) + CH4", "ωB97M-V": 4.3, "PW6B95-D3(BJ)": -8.5, "PBE0-D3(BJ)": -12.3, "r²SCAN-D4": -5.2}, {"member": "AlH(CH3)2 + SiH4 → AlH(SiH3)(CH3) + CH4", "ωB97M-V": 4.9, "PW6B95-D3(BJ)": -6.3, "PBE0-D3(BJ)": -11.6, "r²SCAN-D4": -5.1}, {"member": "B(CH3)3 + SiH4 → CH3B(CH3)SiH3 + CH4", "ωB97M-V": 30.1, "PW6B95-D3(BJ)": 23.7, "PBE0-D3(BJ)": 20.8, "r²SCAN-D4": 23.7}, {"member": "Ga(CH3)3 + SiH4 → Ga(SiH3)(CH3)2 + CH4", "ωB97M-V": -22.0, "PW6B95-D3(BJ)": -30.1, "PBE0-D3(BJ)": -33.1, "r²SCAN-D4": -29.8}, {"member": "In(CH3)3 + SiH4 → In(SiH3)(CH3)2 + CH4", "ωB97M-V": -46.6, "PW6B95-D3(BJ)": -54.1, "PBE0-D3(BJ)": -57.0, "r²SCAN-D4": -54.0}, {"member": "Nb(CH3)3Cl2 + SiH4 → Nb(SiH3)(CH3)2Cl2 + CH4", "ωB97M-V": -19.4, "PW6B95-D3(BJ)": -23.7, "PBE0-D3(BJ)": -25.1, "r²SCAN-D4": -11.8}, {"member": "Pt(CH3)2(CO)2 + SiH4 → Pt(SiH3)(CH3)(CO)2 + CH4", "ωB97M-V": -91.4, "PW6B95-D3(BJ)": -92.8, "PBE0-D3(BJ)": -92.2, "r²SCAN-D4": -85.7}, {"member": "Pt(CH3)2(cod) + SiH4 → Pt(SiH3)(CH3)(cod) + CH4 (cod is 1,5-cyclooctadiene, C8H12)", "ωB97M-V": -96.6, "PW6B95-D3(BJ)": -100.0, "PBE0-D3(BJ)": -98.5, "r²SCAN-D4": -93.9}, {"member": "Pt(CH3)3Cp + SiH4 → Pt(SiH3)(CH3)2Cp + CH4 (Cp is cyclopentadienyl, C5H5)", "note": "Its own record has doubts.", "ωB97M-V": -125.4, "PBE0-D3(BJ)": -127.5, "r²SCAN-D4": -122.6}, {"member": "Pt(MeCp)(CH3)3 + SiH4 → Pt(MeCp)(SiH3)(CH3)2 + CH4 (MeCp is methylcyclopentadienyl, C6H7)", "note": "Its own record has doubts.", "ωB97M-V": -124.3, "PW6B95-D3(BJ)": -126.2, "PBE0-D3(BJ)": -126.5, "r²SCAN-D4": -121.0}, {"member": "Ru(CH3)Cp(CO)2 + SiH4 → Ru(SiH3)Cp(CO)2 + CH4 (Cp is cyclopentadienyl, C5H5)", "note": "Its own record has doubts.", "ωB97M-V": -129.3, "PW6B95-D3(BJ)": -132.3, "PBE0-D3(BJ)": -135.3, "r²SCAN-D4": -128.3}, {"member": "Si(CH3)3(N(CH3)2) + SiH4 → CH3N(CH3)Si(CH3)2SiH3 + CH4", "ωB97M-V": 12.5, "PW6B95-D3(BJ)": 0.8, "PBE0-D3(BJ)": -3.5, "r²SCAN-D4": 1.3}, {"member": "Si(CH3)4 + SiH4 → CH3Si(CH3)2SiH3 + CH4", "ωB97M-V": 10.8, "PW6B95-D3(BJ)": -0.5, "PBE0-D3(BJ)": -4.7, "r²SCAN-D4": 0.7}, {"member": "SiCl(CH3)3 + SiH4 → CH3SiCl(CH3)SiH3 + CH4", "ωB97M-V": 17.4, "PW6B95-D3(BJ)": 6.0, "PBE0-D3(BJ)": 2.3, "r²SCAN-D4": 7.7}, {"member": "SiH(CH3)3 + SiH4 → CH3SiH(CH3)SiH3 + CH4", "ωB97M-V": 8.9, "PW6B95-D3(BJ)": -1.8, "PBE0-D3(BJ)": -6.1, "r²SCAN-D4": -1.1}, {"member": "Sn(CH3)4 + SiH4 → Sn(SiH3)(CH3)3 + CH4", "ωB97M-V": -37.8, "PW6B95-D3(BJ)": -46.2, "PBE0-D3(BJ)": -49.2, "r²SCAN-D4": -45.9}, {"member": "Ta(CH3)3Cl2 + SiH4 → Ta(SiH3)(CH3)2Cl2 + CH4", "ωB97M-V": -2.7, "PW6B95-D3(BJ)": -12.6, "PBE0-D3(BJ)": -14.7, "r²SCAN-D4": -8.2}, {"member": "Ti(CH3)2Cp2 + SiH4 → Ti(SiH3)(CH3)Cp2 + CH4 (Cp is cyclopentadienyl, C5H5)", "ωB97M-V": -64.1, "PW6B95-D3(BJ)": -69.7, "PBE0-D3(BJ)": -73.6, "r²SCAN-D4": -57.4}, {"member": "Ti(CH3)Cl3 + SiH4 → Ti(SiH3)Cl3 + CH4", "ωB97M-V": -1.2, "PW6B95-D3(BJ)": -6.1, "PBE0-D3(BJ)": -5.8, "r²SCAN-D4": 4.0}, {"member": "W(CH3)6 + SiH4 → W(SiH3)(CH3)5 + CH4", "ωB97M-V": -59.2, "PW6B95-D3(BJ)": -67.6, "PBE0-D3(BJ)": -70.2, "r²SCAN-D4": -58.7}, {"member": "Zn(CH3)2 + SiH4 → Zn(SiH3)(CH3) + CH4", "ωB97M-V": -35.7, "PW6B95-D3(BJ)": -42.1, "PBE0-D3(BJ)": -44.3, "r²SCAN-D4": -39.9}], "agreement": {"margin": 4.0, "all methods": {"on_each_member's_sign": {"agree": 13, "disagree": 5, "too_close_to_tell": 5}, "on_each_pair's_order": {"agree": 221, "disagree": 5, "too_close_to_tell": 27}}, "PBE0-D3(BJ) against ωB97M-V": {"on_each_member's_sign": {"agree": 13, "disagree": 5, "too_close_to_tell": 5}, "on_each_pair's_order": {"agree": 225, "disagree": 3, "too_close_to_tell": 25}, "mean_difference": -10.2, "mean_absolute_difference_as_percent_of_the_mean_size": 24.5, "mean_absolute_difference_in_changes_between_members_as_percent_of_their_mean_size": 11.0}, "r²SCAN-D4 against ωB97M-V": {"on_each_member's_sign": {"agree": 14, "disagree": 2, "too_close_to_tell": 7}, "on_each_pair's_order": {"agree": 221, "disagree": 5, "too_close_to_tell": 27}, "mean_difference": -3.66, "mean_absolute_difference_as_percent_of_the_mean_size": 16.2, "mean_absolute_difference_in_changes_between_members_as_percent_of_their_mean_size": 13.2}, "PW6B95-D3(BJ) against ωB97M-V": {"on_each_member's_sign": {"agree": 13, "disagree": 2, "too_close_to_tell": 7}, "on_each_pair's_order": {"agree": 211, "disagree": 0, "too_close_to_tell": 20}, "mean_difference": -7.8, "mean_absolute_difference_as_percent_of_the_mean_size": 20.7, "mean_absolute_difference_in_changes_between_members_as_percent_of_their_mean_size": 7.9}}}, {"quantity": "the enthalpy of the fastest path's highest saddle over the free reactants at 298 K, in kJ/mol", "methods_and_checks": ["Single points in def2-TZVPD in PySCF, on ωB97X-D3(BJ) structures (or in a few cases ωB97X-V's) that the learned potential OrbMol-v2 proposed, with harmonic thermal terms. Each is one reaction of free molecules in the gas, which was listed by rule, and the pair may react faster in another way. Against measurements on small molecules, ωB97M-V missed three of our five marks. Its reaction enthalpies are off by 7 kJ/mol on average (8%) in 27 cases with no transition metal, which passed, and by 20 (24%) in 14 with one, which missed. Its 16 rates of abstraction are off threefold on average, which passed. Its 12 other rates are off twentyfold, and their changes between like cases by 106%, which missed. The worst are its only two of transition metals: Ti(NMe2)4 with NH3 is ten million times too slow, for no known reason, and Fe(CO)4 with H2, which changes spin, 20,000 times too fast. Its 20 activation energies are off by 7 kJ/mol (42%), which missed. In that order CCSD(T), which lacks that Ti case, is off by 6%, 16%, elevenfold, eightfold and 21%. Four more cases have no calculated rate. Nearly all the rates are of silanes and germanes, and none is of Mo, W, Ru, Rh or Ir, nor of an exchange between centres, a silylation, an addition to an oxo or a transfer of O."], "members": [{"member": "Al(CH3)2Cl + SiH4 → Al(SiH3)(CH3)Cl + CH4", "ωB97M-V": 151.0, "PW6B95-D3(BJ)": 135.1, "PBE0-D3(BJ)": 117.4, "r²SCAN-D4": 115.4}, {"member": "Al(CH3)3 + SiH4 → Al(SiH3)(CH3)2 + CH4", "ωB97M-V": 135.3, "PW6B95-D3(BJ)": 119.9, "PBE0-D3(BJ)": 102.7, "r²SCAN-D4": 100.8}, {"member": "Al(CH3CH(CH3)O)(CH3)2 + SiH4 → Al(CH3CH(CH3)O)(SiH3)(CH3) + CH4", "ωB97M-V": 155.3, "PW6B95-D3(BJ)": 139.5, "PBE0-D3(BJ)": 122.5, "r²SCAN-D4": 120.4}, {"member": "AlH(CH3)2 + SiH4 → AlH(SiH3)(CH3) + CH4", "ωB97M-V": 135.8, "PW6B95-D3(BJ)": 119.9, "PBE0-D3(BJ)": 102.7, "r²SCAN-D4": 100.4}, {"member": "B(CH3)3 + SiH4 → CH3B(CH3)SiH3 + CH4", "ωB97M-V": 129.7, "PW6B95-D3(BJ)": 119.8, "PBE0-D3(BJ)": 102.3, "r²SCAN-D4": 108.4}, {"member": "Ga(CH3)3 + SiH4 → Ga(SiH3)(CH3)2 + CH4", "ωB97M-V": 149.9, "PW6B95-D3(BJ)": 137.9, "PBE0-D3(BJ)": 120.8, "r²SCAN-D4": 115.9}, {"member": "In(CH3)3 + SiH4 → In(SiH3)(CH3)2 + CH4", "ωB97M-V": 155.3, "PW6B95-D3(BJ)": 143.7, "PBE0-D3(BJ)": 127.7, "r²SCAN-D4": 123.4}, {"member": "Nb(CH3)3Cl2 + SiH4 → Nb(SiH3)(CH3)2Cl2 + CH4", "ωB97M-V": 108.0, "PW6B95-D3(BJ)": 97.2, "PBE0-D3(BJ)": 88.5, "r²SCAN-D4": 99.3}, {"member": "Pt(CH3)2(CO)2 + SiH4 → Pt(SiH3)(CH3)(CO)2 + CH4", "ωB97M-V": 92.4, "PW6B95-D3(BJ)": 101.5, "PBE0-D3(BJ)": 85.1, "r²SCAN-D4": 85.8}, {"member": "Pt(CH3)2(cod) + SiH4 → Pt(SiH3)(CH3)(cod) + CH4 (cod is 1,5-cyclooctadiene, C8H12)", "ωB97M-V": 69.9, "PW6B95-D3(BJ)": 78.9, "PBE0-D3(BJ)": 62.1, "r²SCAN-D4": 68.5}, {"member": "Pt(CH3)3Cp + SiH4 → Pt(SiH3)(CH3)2Cp + CH4 (Cp is cyclopentadienyl, C5H5)", "note": "Its own record has doubts.", "ωB97M-V": 146.4, "PW6B95-D3(BJ)": 137.6, "PBE0-D3(BJ)": 122.0, "r²SCAN-D4": 111.9}, {"member": "Ru(CH3)Cp(CO)2 + SiH4 → Ru(SiH3)Cp(CO)2 + CH4 (Cp is cyclopentadienyl, C5H5)", "note": "Its own record has doubts.", "ωB97M-V": 154.4, "PW6B95-D3(BJ)": 149.3, "PBE0-D3(BJ)": 136.4, "r²SCAN-D4": 131.2}, {"member": "Si(CH3)3(N(CH3)2) + SiH4 → CH3N(CH3)Si(CH3)2SiH3 + CH4", "ωB97M-V": 304.9, "PW6B95-D3(BJ)": 289.6, "PBE0-D3(BJ)": 275.4, "r²SCAN-D4": 279.1}, {"member": "Si(CH3)4 + SiH4 → CH3Si(CH3)2SiH3 + CH4", "ωB97M-V": 328.7, "PW6B95-D3(BJ)": 315.3, "PBE0-D3(BJ)": 299.2, "r²SCAN-D4": 303.0}, {"member": "SiCl(CH3)3 + SiH4 → CH3SiCl(CH3)SiH3 + CH4", "ωB97M-V": 315.6, "PW6B95-D3(BJ)": 298.8, "PBE0-D3(BJ)": 284.6, "r²SCAN-D4": 286.7}, {"member": "SiH(CH3)3 + SiH4 → CH3SiH(CH3)SiH3 + CH4", "ωB97M-V": 320.2, "PW6B95-D3(BJ)": 306.0, "PBE0-D3(BJ)": 288.5, "r²SCAN-D4": 292.5}, {"member": "Sn(CH3)4 + SiH4 → Sn(SiH3)(CH3)3 + CH4", "ωB97M-V": 274.8, "PW6B95-D3(BJ)": 261.7, "PBE0-D3(BJ)": 246.2, "r²SCAN-D4": 246.3}, {"member": "Ta(CH3)3Cl2 + SiH4 → Ta(SiH3)(CH3)2Cl2 + CH4", "ωB97M-V": 122.1, "PW6B95-D3(BJ)": 110.9, "PBE0-D3(BJ)": 101.7, "r²SCAN-D4": 111.9}, {"member": "Ti(CH3)2Cp2 + SiH4 → Ti(SiH3)(CH3)Cp2 + CH4 (Cp is cyclopentadienyl, C5H5)", "ωB97M-V": 120.5, "PW6B95-D3(BJ)": 97.3, "PBE0-D3(BJ)": 93.8, "r²SCAN-D4": 101.2}, {"member": "Ti(CH3)Cl3 + SiH4 → Ti(SiH3)Cl3 + CH4", "ωB97M-V": 124.2, "PW6B95-D3(BJ)": 112.8, "PBE0-D3(BJ)": 100.1, "r²SCAN-D4": 107.0}, {"member": "W(CH3)6 + SiH4 → W(SiH3)(CH3)5 + CH4", "ωB97M-V": 50.6, "PW6B95-D3(BJ)": 46.1, "PBE0-D3(BJ)": 41.2, "r²SCAN-D4": 54.1}, {"member": "Zn(CH3)2 + SiH4 → Zn(SiH3)(CH3) + CH4", "ωB97M-V": 185.6, "PW6B95-D3(BJ)": 174.7, "PBE0-D3(BJ)": 158.3, "r²SCAN-D4": 152.8}], "agreement": {"margin": 4.0, "all methods": {"on_each_member's_sign": {"agree": 22, "disagree": 0}, "on_each_pair's_order": {"agree": 198, "disagree": 9, "too_close_to_tell": 24}}, "PW6B95-D3(BJ) against ωB97M-V": {"on_each_member's_sign": {"agree": 22, "disagree": 0}, "on_each_pair's_order": {"agree": 213, "disagree": 2, "too_close_to_tell": 16}, "mean_difference": -10.8, "mean_absolute_difference_as_percent_of_the_mean_size": 7.3, "mean_absolute_difference_in_changes_between_members_as_percent_of_their_mean_size": 8.5}, "PBE0-D3(BJ) against ωB97M-V": {"on_each_member's_sign": {"agree": 22, "disagree": 0}, "on_each_pair's_order": {"agree": 208, "disagree": 1, "too_close_to_tell": 22}, "mean_difference": -25.1, "mean_absolute_difference_as_percent_of_the_mean_size": 14.8, "mean_absolute_difference_in_changes_between_members_as_percent_of_their_mean_size": 9.8}, "r²SCAN-D4 against ωB97M-V": {"on_each_member's_sign": {"agree": 22, "disagree": 0}, "on_each_pair's_order": {"agree": 203, "disagree": 6, "too_close_to_tell": 22}, "mean_difference": -23.4, "mean_absolute_difference_as_percent_of_the_mean_size": 14.0, "mean_absolute_difference_in_changes_between_members_as_percent_of_their_mean_size": 14.9}}}]}